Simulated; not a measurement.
{"material": "P6₃/mmc Ti₃Al(0001) on Pnna SnWO₄(010)", "family": "metals on semiconductors and insulators", "design": {"substrate": "SnWO4", "film": "Ti3Al", "fit": 1}, "method": "One abrupt interface between two stoichiometric slabs in vacuum, at 0 K, with the film strained to the substrate. Each crystal was relaxed beforehand in r²SCAN+rVV10 in VASP. The learned potential PET-MAD ranked its faces and endings, and with D3 chose the arrangement, and but for a ferromagnet set the film's thinning and inner displacements and each slab's far face, which DFT holds as they are. r²SCAN+rVV10 in our DFT code (PAW, 480 eV, dipole correction) relaxed up to 6 Å on each side of the interface, and the same atoms of each slab alone, for up to three pairs of endings. The values are those of the pair with the highest work of separation less what its two cuts cost in the potential. Band edges are those of the unstrained bulk crystals in HSE06, plus any spin–orbit shift from r²SCAN in VASP, lined up by the atoms' potentials in each slab's middle, and followed to the interface along any field there.", "check_against_measurements": {"summary": "The barriers were compared with published measurements on 249 pairs, whatever face was measured and with a pair's two barriers related by its measured gap, and were 0.45 eV off for electrons and 0.53 for holes (root mean square), with the largest misses on wide gaps. Their differences between two substrates under one metal beat predicting none, though for electrons only narrowly without the gaps of over 5 eV, but those between two metals on one substrate didn't: they were 0.44 eV off against 0.38, though 70% of those measured at 0.2 eV or more had the right sign. The works were compared with those of 62 pairs, mostly from liquid drops on ceramics or glass and then raised by 28% (the median by which the solid metals' calculated surface energies exceed their liquids' measured surface tensions), and were 0.76 J/m² too high on average, most of all on nitrides, SiC and diamond, and their differences were worse than predicting none (1.04 against 0.54 J/m²). The dipole is unchecked. Where two metals' barriers were calculated to differ by 0.65 eV or more, the measured difference was typically a third of that, so a ranking of metals is the calculation's, and may not hold in real contacts. The 25 electron barriers that were calculated at 0.6 eV or less, with 1.5 eV or more for holes, were 0.5 eV too low on average. About a fifth of the library was added after this comparison: most of its magnets, ordered alloys and semimetals, every crystal of over 24 atoms, and those with Pr, Nd or a noble gas. Eleven electron barriers with those metals, seven of them Cr's, were then 0.77 eV off, or 0.43 without Cr on BN, which was 2.2 eV too low. Three more were stopped unfinished.", "properties": {"electron barrier": {"bar": "missed, with an error in a change of substrate of 0.63 eV, against a bar of 0.40 and 1.31 for predicting no change", "least_change_taken_as_resolved": "0.65 eV"}, "hole barrier": {"bar": "missed, with an error in a change of substrate of 0.80 eV, against a bar of 0.40 and 1.71 for predicting no change", "least_change_taken_as_resolved": "0.8 eV"}}, "failed": {"a barrier's change between two metals on one substrate": "an error of 0.44 eV, against a bar of 0.40 and 0.38 for predicting no change", "work of separation": "an error in a change of 1.04 J/m², against a bar of 0.45 and 0.54 for predicting no change"}}, "known_limit": "An outer plane is only partly filled on SnWO₄(010) (which keeps Sn of a plane of Sn₂). Such a face's bare levels may be far from a real surface's, and so may the line-up where the crystals hardly bond. Against measurements of liquid metals on crystals with a gap, this method's works of separation did worse than predicting no change. They are those of ideal, clean faces, and can be many times the measured ones, above all on diamond, SiC and nitrides.", "warnings": ["Nothing tests whether the two crystals would react, or whether this interface could be grown. Other faces, endings or oxygen contents can give very different values."], "caution": "Some of these results are doubtful; see the notes after them.", "substrate": {"formula": "SnWO4", "space_group": "Pnna", "lattice_lengths_A": [5.564, 11.667, 4.98], "face": "(010)", "cells_in_the_ending": 1, "outer_planes_before_relaxing": "Sn, O₂ at 1.2 Å, O₂ at 2.4 Å, W₂ at 2.9 Å", "hse06_gap_eV": 1.78, "spin_orbit_coupling_included": true, "bare_ionisation_energy_eV": 5.54, "bare_electron_affinity_eV": 3.76}, "film": {"formula": "Ti3Al", "space_group": "P6_3/mmc", "lattice_lengths_A": [5.74, 5.74, 4.624], "face": "(0001)", "cells_in_the_ending": 1, "outer_planes_before_relaxing": "Ti₃Al, Ti₃Al at 2.3 Å", "bare_work_function_eV": 4.39}, "fit": "2 cells of Ti₃Al(0001) on 2 of SnWO₄(010), with [11-20] along [100], in 55.4 Å² and 136 atoms; the film is strained by +0.2% and −3.1% in the plane and +0.8% along its normal", "values": {"electron_barrier_eV": -0.01, "hole_barrier_eV": 1.79, "work_of_separation_J_per_m2": 1.74, "shortest_distance_across_A": 1.91, "interface_dipole_eV": 0.64}, "standard_errors": {"electron_barrier_eV": 0.2, "hole_barrier_eV": 0.2}, "definitions": {"electron_barrier_eV": "The substrate's conduction edge less the Fermi level.", "hole_barrier_eV": "The Fermi level less the substrate's valence edge.", "work_of_separation_J_per_m2": "The energy to part the interface into two relaxed slabs, with the film still strained.", "shortest_distance_across_A": "The shortest distance between an atom of the substrate and one of the film.", "interface_dipole_eV": "How far joining raises the film's levels against the substrate's, from where a common vacuum level puts them.", "standard_errors": "Rough allowances for tied endings, a field in a slab or charge in r²SCAN's bands. They aren't statistical, and leave out the method's own error."}, "search": ["the learned potential PET-MAD, with D3's dispersion, relaxed 32 placings, and has a work of separation of 1.71 J/m² for this one", "SnWO₄ ends, before relaxing and in one cell of its face, in Sn, O₂ at 1.2 Å, O₂ at 2.4 Å, W₂ at 2.9 Å", "Ti₃Al ends, before relaxing and in one cell of its face, in Ti₃Al, Ti₃Al at 2.3 Å"], "other_endings": [], "bonding": "shortest distance across 1.91 Å (Ti–O, the film's atom first); contacts within 1.17 times their covalent radii and 0.7 Å of both atoms' shortest: Ti–O 7.2 per nm² at 1.91–1.99 Å, Ti–Sn 3.6 per nm² at 2.53–2.54 Å", "structure": {"cell_A": [[0.0, 5.564, 0.0], [-9.959, 0.0, 0.0], [0.0, 0.0, 48.0]], "symbols": "Sn O O O O W W O O O O Sn Sn O O O O W W O O O O Sn Sn O O O O W W O O O O Sn Sn O O O O W W O O O O Sn Sn O O O O W W O O O O Sn Sn O O O O W W O O O O Sn Sn O O O O W W O O O O Sn Sn O O O O W W O O O O Sn Ti Ti Ti Al Ti Ti Ti Al Ti Ti Ti Al Ti Ti Ti Al Ti Ti Ti Al Ti Ti Ti Al Ti Ti Ti Al Ti Ti Ti Al Ti Ti Ti Al Ti Ti Ti Al", "substrate_atoms": 96, "positions_from_the_learned_potential_A": [[-1.22, 3.9, 7.17], [-4.51, 4.72, 8.07], [-0.6, 2.09, 8.02], [-2.66, 0.75, 9.16], [-2.23, 3.66, 9.11], [-1.28, 1.72, 9.69], [-3.75, 4.56, 9.73], [-5.14, 0.43, 10.27], [-9.7, 3.18, 10.3], [-2.99, 5.02, 11.42], [-2.0, 2.25, 11.36], [-1.39, 4.17, 12.59], [-3.59, 1.39, 12.59], [-2.0, 0.55, 13.8], [-2.98, 3.33, 13.8], [-0.0, 4.86, 14.95], [-4.98, 2.08, 14.95], [-3.73, 3.68, 15.51], [-1.24, 0.89, 15.51], [-2.49, 4.86, 16.06], [-2.49, 2.08, 16.06], [-0.49, 0.55, 17.21], [-4.49, 3.33, 17.21], [-1.1, 4.17, 18.42], [-3.88, 1.39, 18.42], [-4.49, 5.01, 19.64], [-0.49, 2.23, 19.64], [-2.49, 0.7, 20.78], [-2.49, 3.48, 20.78], [-1.24, 1.89, 21.34], [-3.73, 4.67, 21.34], [-4.98, 0.7, 21.9], [-0.0, 3.48, 21.9], [-2.98, 5.01, 23.04], [-2.0, 2.23, 23.04], [-1.39, 4.17, 24.26], [-3.59, 1.39, 24.26], [-1.96, 0.6, 25.45], [-2.92, 3.4, 25.63], [-9.93, 4.93, 26.79], [-5.05, 2.23, 26.8], [-3.75, 3.54, 27.29], [-1.21, 0.74, 27.13], [-2.51, 4.97, 27.83], [-2.61, 1.95, 27.86], [-0.55, 0.53, 29.05], [-4.14, 3.53, 29.21], [-3.41, 0.72, 29.36], [-6.2, 3.9, 7.17], [-9.49, 4.72, 8.07], [-5.58, 2.09, 8.02], [-7.64, 0.75, 9.16], [-7.21, 3.66, 9.11], [-6.26, 1.72, 9.69], [-8.73, 4.56, 9.73], [-0.17, 0.43, 10.27], [-4.72, 3.18, 10.3], [-7.97, 5.02, 11.42], [-6.98, 2.25, 11.36], [-6.37, 4.17, 12.59], [-8.57, 1.39, 12.59], [-6.98, 0.55, 13.8], [-7.96, 3.33, 13.8], [-4.98, 4.86, 14.95], [-9.96, 2.08, 14.95], [-8.71, 3.68, 15.51], [-6.22, 0.89, 15.51], [-7.47, 4.86, 16.06], [-7.47, 2.08, 16.06], [-5.47, 0.55, 17.21], [-9.47, 3.33, 17.21], [-6.08, 4.17, 18.42], [-8.86, 1.39, 18.42], [-9.47, 5.01, 19.64], [-5.47, 2.23, 19.64], [-7.47, 0.7, 20.78], [-7.47, 3.48, 20.78], [-6.22, 1.89, 21.34], [-8.71, 4.67, 21.34], [-9.96, 0.7, 21.9], [-4.98, 3.48, 21.9], [-7.96, 5.01, 23.04], [-6.98, 2.23, 23.04], [-6.37, 4.17, 24.26], [-8.57, 1.39, 24.26], [-6.94, 0.61, 25.45], [-7.9, 3.42, 25.63], [-4.96, 4.96, 26.9], [-0.07, 2.2, 26.88], [-8.73, 3.54, 27.29], [-6.19, 0.79, 27.13], [-7.5, 5.02, 27.89], [-7.61, 1.98, 27.82], [-5.56, 0.99, 29.06], [-9.13, 3.51, 29.21], [-8.36, 0.72, 29.36], [-3.27, 3.54, 40.72], [-0.93, 4.87, 40.72], [-3.26, 0.63, 40.72], [-0.81, 2.09, 40.83], [-9.92, 3.48, 38.48], [-2.39, 2.09, 38.47], [-9.92, 0.71, 38.48], [-2.46, 4.87, 38.42], [-3.29, 3.5, 36.12], [-0.88, 4.87, 36.12], [-3.3, 0.69, 36.12], [-0.81, 2.09, 36.12], [-9.83, 3.57, 33.73], [-2.42, 2.12, 34.0], [-0.18, 0.81, 33.72], [-2.46, 4.81, 33.78], [-3.55, 3.57, 31.0], [-0.83, 5.22, 30.79], [-3.31, 0.83, 31.89], [-1.08, 2.38, 31.61], [-8.25, 0.76, 40.72], [-5.91, 2.09, 40.72], [-8.24, 3.41, 40.72], [-5.79, 4.87, 40.83], [-4.94, 0.69, 38.48], [-7.37, 4.87, 38.47], [-4.94, 3.49, 38.48], [-7.44, 2.09, 38.42], [-8.27, 0.72, 36.12], [-5.86, 2.09, 36.12], [-8.28, 3.47, 36.12], [-5.78, 4.87, 36.12], [-5.15, 0.6, 33.73], [-7.4, 4.85, 34.0], [-4.85, 3.39, 33.73], [-7.44, 2.17, 33.79], [-8.3, 0.59, 31.9], [-5.82, 1.77, 30.83], [-8.54, 3.44, 31.0], [-6.06, 4.61, 31.62]], "relaxed_positions_A": [[-1.22, 3.9, 7.17], [-4.51, 4.72, 8.07], [-0.6, 2.09, 8.02], [-2.66, 0.75, 9.16], [-2.23, 3.66, 9.11], [-1.28, 1.72, 9.69], [-3.75, 4.56, 9.73], [-5.14, 0.43, 10.27], [-9.7, 3.18, 10.3], [-2.99, 5.02, 11.42], [-2.0, 2.25, 11.36], [-1.39, 4.17, 12.59], [-3.59, 1.39, 12.59], [-2.0, 0.55, 13.8], [-2.98, 3.33, 13.8], [-0.0, 4.86, 14.95], [-4.98, 2.08, 14.95], [-3.73, 3.68, 15.51], [-1.24, 0.89, 15.51], [-2.49, 4.86, 16.06], [-2.49, 2.08, 16.06], [-0.49, 0.55, 17.21], [-4.49, 3.33, 17.21], [-1.1, 4.17, 18.42], [-3.88, 1.39, 18.42], [-4.49, 5.01, 19.64], [-0.49, 2.23, 19.64], [-2.49, 0.7, 20.78], [-2.49, 3.48, 20.78], [-1.24, 1.89, 21.34], [-3.73, 4.67, 21.34], [-4.98, 0.7, 21.9], [-0.0, 3.48, 21.9], [-2.98, 5.01, 23.04], [-2.0, 2.23, 23.04], [-1.39, 4.17, 24.26], [-3.59, 1.39, 24.26], [-1.96, 0.59, 25.44], [-2.92, 3.37, 25.56], [-9.92, 4.9, 26.73], [-5.03, 2.2, 26.74], [-3.74, 3.52, 27.26], [-1.2, 0.72, 27.12], [-2.54, 4.97, 27.81], [-2.58, 1.95, 27.84], [-0.57, 0.5, 29.01], [-4.17, 3.51, 29.13], [-3.4, 0.74, 29.37], [-6.2, 3.9, 7.17], [-9.49, 4.72, 8.07], [-5.58, 2.09, 8.02], [-7.64, 0.75, 9.16], [-7.21, 3.66, 9.11], [-6.26, 1.72, 9.69], [-8.73, 4.56, 9.73], [-0.17, 0.43, 10.27], [-4.72, 3.18, 10.3], [-7.97, 5.02, 11.42], [-6.98, 2.25, 11.36], [-6.37, 4.17, 12.59], [-8.57, 1.39, 12.59], [-6.98, 0.55, 13.8], [-7.96, 3.33, 13.8], [-4.98, 4.86, 14.95], [-9.96, 2.08, 14.95], [-8.71, 3.68, 15.51], [-6.22, 0.89, 15.51], [-7.47, 4.86, 16.06], [-7.47, 2.08, 16.06], [-5.47, 0.55, 17.21], [-9.47, 3.33, 17.21], [-6.08, 4.17, 18.42], [-8.86, 1.39, 18.42], [-9.47, 5.01, 19.64], [-5.47, 2.23, 19.64], [-7.47, 0.7, 20.78], [-7.47, 3.48, 20.78], [-6.22, 1.89, 21.34], [-8.71, 4.67, 21.34], [-9.96, 0.7, 21.9], [-4.98, 3.48, 21.9], [-7.96, 5.01, 23.04], [-6.98, 2.23, 23.04], [-6.37, 4.17, 24.26], [-8.57, 1.39, 24.26], [-6.94, 0.61, 25.44], [-7.91, 3.39, 25.57], [-4.95, 4.93, 26.82], [-0.06, 2.17, 26.82], [-8.72, 3.51, 27.26], [-6.18, 0.76, 27.12], [-7.47, 4.97, 27.86], [-7.61, 1.94, 27.79], [-5.56, 0.97, 29.02], [-9.15, 3.49, 29.13], [-8.36, 0.66, 29.37], [-3.25, 3.54, 40.71], [-0.91, 4.87, 40.71], [-3.25, 0.63, 40.71], [-0.79, 2.09, 40.81], [-9.9, 3.47, 38.46], [-2.37, 2.09, 38.46], [-9.9, 0.71, 38.46], [-2.44, 4.87, 38.41], [-3.28, 3.5, 36.11], [-0.86, 4.87, 36.11], [-3.29, 0.69, 36.11], [-0.79, 2.09, 36.11], [-9.79, 3.62, 33.68], [-2.4, 2.11, 33.98], [-0.16, 0.83, 33.69], [-2.42, 4.79, 33.77], [-3.58, 3.6, 30.95], [-0.86, 5.24, 30.79], [-3.31, 0.83, 31.9], [-1.12, 2.42, 31.6], [-8.23, 0.76, 40.71], [-5.89, 2.09, 40.71], [-8.23, 3.41, 40.71], [-5.77, 4.87, 40.81], [-4.92, 0.69, 38.46], [-7.35, 4.87, 38.46], [-4.92, 3.49, 38.46], [-7.42, 2.09, 38.41], [-8.26, 0.72, 36.11], [-5.84, 2.09, 36.11], [-8.26, 3.47, 36.11], [-5.77, 4.87, 36.11], [-5.13, 0.58, 33.69], [-7.38, 4.85, 33.98], [-4.8, 3.35, 33.68], [-7.4, 2.17, 33.77], [-8.29, 0.57, 31.91], [-5.84, 1.74, 30.82], [-8.55, 3.37, 30.95], [-6.09, 4.55, 31.61]], "largest_force_eV_per_A": 0.05}, "notes_on_the_results": {"warnings": ["The Fermi level has reached r²SCAN's own conduction band, whose carriers hold it back, so the barriers are less sure. The edges are read just behind the relaxed atoms.", "A negative barrier's size isn't reliable, since the edges were corrected after the charge had settled, and the k-mesh misses the band's extremum. It means that there is little or no barrier, and that the other is about the gap."]}, "run_times": ["structure search with the learned potential PET-MAD and D3 (136 atoms): 473 s on 16 vCPUs (AMD EPYC).", "r²SCAN+rVV10 potentials and edges of a bulk crystal in our DFT code (24 atoms): 9 s on 16 vCPUs (AMD EPYC).", "HSE06 band edges of a bulk crystal in our DFT code (24 atoms): 11 s on 60 vCPUs (AMD EPYC).", "r²SCAN+rVV10 relaxation of a slab in our DFT code, 3 runs (40 to 136 atoms): 44 to 406 s each on 16 vCPUs (AMD EPYC).", "r²SCAN+rVV10 single point of a slab in our DFT code, 3 runs (40 to 136 atoms): 28 to 433 s each on 16 vCPUs (AMD EPYC)."]}